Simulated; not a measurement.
{"material": "Fm-3m NaCl(100) on P3₁21 Te(10-10)", "family": "junctions of semiconductors and insulators", "design": {"substrate": "Te", "film": "NaCl", "fit": 1}, "method": "One abrupt interface between two stoichiometric slabs in vacuum, at 0 K, with the film strained to the substrate. Indices are on the axes of each space group's standard setting. Each crystal was relaxed beforehand in r²SCAN+rVV10 in VASP. The learned potential PET-MAD ranked its faces and endings, and with D3 chose the arrangement, and but for magnetic metals and some other magnets set the film's thinning and inner displacements and each slab's far face, which DFT holds as they are. r²SCAN+rVV10 in our DFT code (PAW, 480 eV, dipole correction) relaxed up to 6 Å on each side of the interface, and the same atoms of each slab alone, for up to three pairs of endings. The values are those of the pair with the highest work of separation less the cost of its two cuts, which is the potential's less what the bare slabs gain in DFT. Band edges are those of the unstrained bulk crystals in HSE06, plus any spin–orbit shift from r²SCAN in VASP, lined up by the atoms' potentials in each slab's middle, and followed to the interface along any field there.", "check_against_measurements": {"summary": "The valence offsets were compared with published measurements on 103 pairs, whatever face was measured, and the conduction offsets on 40, many of them derived from measured gaps. They were 0.91 and 0.93 eV off (root mean square). Half of the valence offsets were within 0.38 eV, but 19 missed by over 1 eV, and the worst by 3.9 eV. Sorted afterwards, those with a face that is said to be made neutral by a partly filled plane, or with a warning of a field, did no better than predicting no change, and those with a gap of over 6 eV were about 1.2 eV off. The work and the dipole are unchecked. About a fifth of the library was added after this comparison: most of its magnets, ordered alloys and semimetals, every crystal of over 24 atoms, and those with Pr, Nd or a noble gas.", "properties": {"valence offset": {"bar": "missed, with a mean error in a change of 0.92 eV, against a bar of 0.35 and 1.76 for predicting no change", "least_change_taken_as_resolved": "0.95 eV"}, "conduction offset": {"bar": "missed, with a mean error in a change of 0.70 eV, against a bar of 0.35 and 1.42 for predicting no change", "least_change_taken_as_resolved": "0.95 eV"}}}, "known_limit": "Our DFT code often warns that a k-mesh, which is shifted off Γ, lacks the crystal's symmetry. For 107 bulk crystals with that warning, the HSE06 gaps were within 0.1 eV of VASP's. Its effect on the slabs is untested.", "warnings": ["Nothing tests how far the two crystals would react in time, or whether this interface could be grown. Other faces, endings or oxygen contents can give very different values."], "substrate": {"formula": "Te", "space_group": "P3_121", "lattice_lengths_A": [4.467, 4.467, 5.95], "face": "(10-10)", "cells_in_the_ending": 1, "outer_planes_before_relaxing": "Te, Te at 1.0 Å, Te at 2.1 Å", "hse06_gap_eV": 0.41, "r2scan_rvv10_gap_without_spin_orbit_coupling_eV": 0.34, "spin_orbit_coupling_included": true, "bare_ionisation_energy_eV": 4.7, "bare_electron_affinity_eV": 4.29}, "film": {"formula": "NaCl", "space_group": "Fm-3m", "lattice_lengths_A": [5.551, 5.551, 5.551], "face": "(100)", "cells_in_the_ending": 1, "outer_planes_before_relaxing": "NaCl, NaCl at 2.8 Å", "on_the_relaxed_bare_face": "each element's outermost atom lies at a depth of 0.0 Å for Cl and 0.1 Å for Na", "note": "The lattice lengths are the unstrained crystal's, and the bare levels the strained film's.", "hse06_gap_eV": 6.69, "r2scan_rvv10_gap_without_spin_orbit_coupling_eV": 6.02, "spin_orbit_coupling_included": false, "bare_ionisation_energy_eV": 7.54, "bare_electron_affinity_eV": 0.85}, "fit": "10 cells of NaCl(100) on 6 of Te(10-10), with [01-3] along [1-210], in 159.5 Å² and 248 atoms; the film is strained by +1.8% and +1.7% in the plane and −0.5% along its normal", "values": {"valence_offset_eV": -2.91, "conduction_offset_eV": 3.36, "work_of_separation_J_per_m2": 0.18, "shortest_distance_across_A": 3.36, "interface_dipole_eV": -0.08, "alignment": "straddling (type I), with the lower conduction edge in Te and the higher valence edge in Te"}, "standard_errors": {}, "definitions": {"valence_offset_eV": "The film's valence edge less the substrate's.", "conduction_offset_eV": "The film's conduction edge less the substrate's.", "work_of_separation_J_per_m2": "The energy to part the interface into two relaxed slabs, with the film still strained.", "shortest_distance_across_A": "The shortest distance between an atom of the substrate and one of the film.", "interface_dipole_eV": "How far joining raises the film's levels against the substrate's, from where a common vacuum level puts them."}, "search": ["the learned potential PET-MAD, with D3's dispersion, relaxed 32 placings, and has a work of separation of 0.22 J/m² for this one", "Te ends, before relaxing and in one cell of its face, in Te, Te at 1.0 Å, Te at 2.1 Å", "NaCl ends, before relaxing and in one cell of its face, in NaCl, NaCl at 2.8 Å"], "other_endings": [], "bonding": "shortest distance across 3.36 Å (Na–Te, the film's atom first); contacts within 1.17 times their covalent radii and 0.7 Å of both atoms' shortest: Na–Te 1.3 per nm² at 3.36–3.49 Å", "structure": {"cell_A": [[8.933, 0.0, 0.0], [0.0, 17.851, 0.0], [0.0, 0.0, 56.0]], "symbols": "Te Te Te Te Te Te Te Te Te Te Te Te Te Te Te Te Te Te Te Te Te Te Te Te Te Te Te Te Te Te Te Te Te Te Te Te Te Te Te Te Te Te Te Te Te Te Te Te Te Te Te Te Te Te Te Te Te Te Te Te Te Te Te Te Te Te Te Te Te Te Te Te Te Te Te Te Te Te Te Te Te Te Te Te Te Te Te Te Te Te Te Te Te Te Te Te Te Te Te Te Te Te Te Te Te Te Te Te Na Cl Na Cl Na Cl Na Cl Na Cl Na Cl Na Cl Na Cl Na Cl Na Cl Na Cl Na Cl Na Cl Na Cl Na Cl Na Cl Na Cl Na Cl Na Cl Na Cl Na Cl Na Cl Na Cl Na Cl Na Cl Na Cl Na Cl Na Cl Na Cl Na Cl Na Cl Na Cl Na Cl Na Cl Na Cl Na Cl Na Cl Na Cl Na Cl Na Cl Na Cl Na Cl Na Cl Na Cl Na Cl Na Cl Na Cl Na Cl Na Cl Na Cl Na Cl Na Cl Na Cl Na Cl Na Cl Na Cl Na Cl Na Cl Na Cl Na Cl Na Cl Na Cl Na Cl Na Cl Na Cl Na Cl Na Cl Na Cl Na Cl Na Cl", "substrate_atoms": 108, "positions_from_the_learned_potential_A": [[2.75, 17.74, 7.37], [1.07, 1.9, 8.28], [2.82, 3.88, 9.4], [0.57, 17.84, 11.29], [3.28, 1.98, 12.3], [0.59, 3.97, 13.33], [2.83, 0.0, 15.15], [1.05, 1.98, 16.17], [2.83, 3.97, 17.2], [0.59, 0.0, 19.01], [3.28, 1.98, 20.04], [0.59, 3.97, 21.07], [2.83, 0.0, 22.88], [1.05, 1.98, 23.91], [2.82, 3.97, 24.91], [0.47, 0.1, 26.81], [3.19, 2.08, 27.89], [0.27, 4.07, 28.91], [2.75, 5.84, 7.37], [1.07, 7.85, 8.28], [2.82, 9.83, 9.4], [0.57, 5.94, 11.29], [3.28, 7.93, 12.3], [0.59, 9.92, 13.33], [2.83, 5.95, 15.15], [1.05, 7.93, 16.17], [2.83, 9.92, 17.2], [0.59, 5.95, 19.01], [3.28, 7.93, 20.04], [0.59, 9.92, 21.07], [2.83, 5.95, 22.88], [1.05, 7.93, 23.91], [2.8, 9.93, 24.93], [0.6, 5.98, 26.87], [3.32, 7.99, 27.91], [0.59, 9.95, 28.76], [2.75, 11.79, 7.37], [1.07, 13.8, 8.28], [2.82, 15.78, 9.4], [0.57, 11.89, 11.29], [3.28, 13.88, 12.3], [0.59, 15.87, 13.33], [2.83, 11.9, 15.15], [1.05, 13.88, 16.17], [2.83, 15.87, 17.2], [0.59, 11.9, 19.01], [3.28, 13.88, 20.04], [0.59, 15.87, 21.07], [2.83, 11.9, 22.88], [1.05, 13.88, 23.91], [2.79, 15.88, 24.94], [0.49, 12.0, 26.84], [3.19, 13.94, 27.9], [0.49, 16.04, 28.86], [7.22, 17.74, 7.37], [5.54, 1.9, 8.28], [7.28, 3.88, 9.4], [5.04, 17.84, 11.29], [7.75, 1.98, 12.3], [5.06, 3.97, 13.33], [7.29, 0.0, 15.15], [5.52, 1.98, 16.17], [7.29, 3.97, 17.2], [5.06, 0.0, 19.01], [7.75, 1.98, 20.04], [5.06, 3.97, 21.07], [7.29, 0.0, 22.88], [5.52, 1.98, 23.91], [7.29, 3.98, 24.92], [4.91, 0.07, 26.83], [7.6, 2.04, 27.87], [4.88, 4.11, 28.75], [7.22, 5.84, 7.37], [5.54, 7.85, 8.28], [7.28, 9.83, 9.4], [5.04, 5.94, 11.29], [7.75, 7.93, 12.3], [5.06, 9.92, 13.33], [7.29, 5.95, 15.15], [5.52, 7.93, 16.17], [7.29, 9.92, 17.2], [5.06, 5.95, 19.01], [7.75, 7.93, 20.04], [5.06, 9.92, 21.07], [7.29, 5.95, 22.88], [5.52, 7.93, 23.91], [7.27, 9.93, 24.93], [5.06, 6.03, 26.73], [7.76, 7.98, 27.88], [5.08, 9.98, 28.78], [7.22, 11.79, 7.37], [5.54, 13.8, 8.28], [7.28, 15.78, 9.4], [5.04, 11.89, 11.29], [7.75, 13.88, 12.3], [5.06, 15.87, 13.33], [7.29, 11.9, 15.15], [5.52, 13.88, 16.17], [7.29, 15.87, 17.2], [5.06, 11.9, 19.01], [7.75, 13.88, 20.04], [5.06, 15.87, 21.07], [7.29, 11.9, 22.88], [5.52, 13.88, 23.91], [7.25, 15.89, 24.93], [5.0, 12.01, 26.84], [7.7, 14.0, 28.01], [4.87, 15.95, 28.85], [5.32, 1.51, 48.53], [2.64, 0.61, 48.63], [2.65, 0.62, 45.84], [3.54, 15.79, 45.8], [8.89, 17.57, 43.05], [2.64, 0.61, 43.05], [2.64, 0.61, 40.29], [1.75, 3.29, 40.29], [8.89, 17.57, 37.53], [2.64, 0.61, 37.53], [2.64, 0.61, 34.74], [8.91, 17.58, 34.76], [8.92, 17.58, 32.02], [2.65, 0.61, 31.93], [7.11, 5.08, 48.53], [4.43, 4.19, 48.63], [4.44, 4.19, 45.84], [5.32, 1.51, 45.8], [1.75, 3.29, 43.05], [4.43, 4.18, 43.05], [4.43, 4.18, 40.29], [3.53, 6.86, 40.29], [1.75, 3.29, 37.53], [4.43, 4.18, 37.53], [4.44, 4.18, 34.81], [1.74, 3.29, 34.78], [1.78, 3.29, 32.07], [4.45, 4.15, 32.12], [1.75, 3.29, 48.53], [8.0, 2.4, 48.63], [8.01, 2.41, 45.84], [8.9, 17.57, 45.8], [5.32, 1.51, 43.05], [8.0, 2.4, 43.05], [8.0, 2.4, 40.29], [7.11, 5.08, 40.29], [5.32, 1.51, 37.53], [8.0, 2.4, 37.53], [8.01, 2.4, 34.75], [5.33, 1.5, 34.78], [5.34, 1.49, 32.08], [8.02, 2.42, 31.96], [5.32, 10.44, 48.53], [2.64, 9.54, 48.63], [2.65, 9.55, 45.84], [3.54, 6.86, 45.8], [8.89, 8.65, 43.05], [2.64, 9.54, 43.05], [2.64, 9.54, 40.29], [1.75, 12.22, 40.29], [8.89, 8.65, 37.53], [2.64, 9.54, 37.53], [2.62, 9.54, 34.76], [8.87, 8.65, 34.77], [8.84, 8.68, 32.06], [2.6, 9.55, 31.98], [8.9, 8.65, 48.53], [6.22, 7.76, 48.63], [6.23, 7.76, 45.84], [7.11, 5.08, 45.8], [3.53, 6.86, 43.05], [6.21, 7.75, 43.05], [6.21, 7.75, 40.29], [5.32, 10.43, 40.29], [3.53, 6.86, 37.53], [6.21, 7.75, 37.53], [6.2, 7.76, 34.73], [3.53, 6.87, 34.76], [3.53, 6.88, 32.01], [6.18, 7.75, 31.89], [3.54, 6.86, 48.53], [0.86, 5.97, 48.63], [0.87, 5.98, 45.84], [1.75, 3.29, 45.8], [7.11, 5.08, 43.05], [0.85, 5.97, 43.05], [0.85, 5.97, 40.29], [8.89, 8.65, 40.29], [7.11, 5.08, 37.53], [0.85, 5.97, 37.53], [0.87, 5.98, 34.75], [7.13, 5.09, 34.76], [7.15, 5.1, 32.02], [0.89, 6.02, 31.95], [7.11, 14.01, 48.53], [4.43, 13.11, 48.63], [4.44, 13.12, 45.84], [5.32, 10.43, 45.8], [1.75, 12.22, 43.05], [4.43, 13.11, 43.05], [4.43, 13.11, 40.29], [3.53, 15.79, 40.29], [1.75, 12.22, 37.53], [4.43, 13.11, 37.53], [4.43, 13.12, 34.73], [1.75, 12.22, 34.76], [1.75, 12.21, 32.03], [4.43, 13.15, 31.9], [1.75, 12.22, 48.53], [8.0, 11.33, 48.63], [8.01, 11.33, 45.84], [8.9, 8.65, 45.8], [5.32, 10.43, 43.05], [8.0, 11.33, 43.05], [8.0, 11.33, 40.29], [7.11, 14.0, 40.29], [5.32, 10.43, 37.53], [8.0, 11.33, 37.53], [7.99, 11.33, 34.76], [5.3, 10.43, 34.77], [5.28, 10.47, 32.06], [7.96, 11.34, 32.01], [8.9, 17.58, 48.53], [6.22, 16.68, 48.63], [6.23, 16.69, 45.84], [7.11, 14.0, 45.8], [3.53, 15.79, 43.05], [6.21, 16.68, 43.05], [6.21, 16.68, 40.29], [5.32, 1.51, 40.29], [3.53, 15.79, 37.53], [6.21, 16.68, 37.53], [6.23, 16.68, 34.77], [3.54, 15.79, 34.76], [3.55, 15.82, 32.04], [6.28, 16.7, 32.01], [3.54, 15.79, 48.53], [0.86, 14.9, 48.63], [0.87, 14.9, 45.84], [1.75, 12.22, 45.8], [7.11, 14.0, 43.05], [0.85, 14.9, 43.05], [0.85, 14.9, 40.29], [8.89, 17.57, 40.29], [7.11, 14.0, 37.53], [0.85, 14.9, 37.53], [0.85, 14.89, 34.77], [7.1, 14.01, 34.77], [7.11, 13.98, 32.03], [0.87, 14.84, 32.0]], "relaxed_positions_A": [[2.75, 17.74, 7.37], [1.07, 1.9, 8.28], [2.82, 3.88, 9.4], [0.57, 17.84, 11.29], [3.28, 1.98, 12.3], [0.59, 3.97, 13.33], [2.83, 0.0, 15.15], [1.05, 1.98, 16.17], [2.83, 3.97, 17.2], [0.59, 0.0, 19.01], [3.28, 1.98, 20.04], [0.59, 3.97, 21.07], [2.83, 0.0, 22.88], [1.05, 1.98, 23.91], [2.81, 3.97, 24.92], [0.5, 0.07, 26.78], [3.2, 2.04, 27.86], [0.3, 4.06, 28.87], [2.75, 5.84, 7.37], [1.07, 7.85, 8.28], [2.82, 9.83, 9.4], [0.57, 5.94, 11.29], [3.28, 7.93, 12.3], [0.59, 9.92, 13.33], [2.83, 5.95, 15.15], [1.05, 7.93, 16.17], [2.83, 9.92, 17.2], [0.59, 5.95, 19.01], [3.28, 7.93, 20.04], [0.59, 9.92, 21.07], [2.83, 5.95, 22.88], [1.05, 7.93, 23.91], [2.79, 9.93, 24.93], [0.6, 5.97, 26.83], [3.31, 7.97, 27.86], [0.59, 9.95, 28.73], [2.75, 11.79, 7.37], [1.07, 13.8, 8.28], [2.82, 15.78, 9.4], [0.57, 11.89, 11.29], [3.28, 13.88, 12.3], [0.59, 15.87, 13.33], [2.83, 11.9, 15.15], [1.05, 13.88, 16.17], [2.83, 15.87, 17.2], [0.59, 11.9, 19.01], [3.28, 13.88, 20.04], [0.59, 15.87, 21.07], [2.83, 11.9, 22.88], [1.05, 13.88, 23.91], [2.79, 15.88, 24.94], [0.51, 11.99, 26.81], [3.21, 13.91, 27.85], [0.5, 16.01, 28.82], [7.22, 17.74, 7.37], [5.54, 1.9, 8.28], [7.28, 3.88, 9.4], [5.04, 17.84, 11.29], [7.75, 1.98, 12.3], [5.06, 3.97, 13.33], [7.29, 0.0, 15.15], [5.52, 1.98, 16.17], [7.29, 3.97, 17.2], [5.06, 0.0, 19.01], [7.75, 1.98, 20.04], [5.06, 3.97, 21.07], [7.29, 0.0, 22.88], [5.52, 1.98, 23.91], [7.28, 3.97, 24.93], [4.95, 0.06, 26.81], [7.63, 2.02, 27.82], [4.91, 4.08, 28.73], [7.22, 5.84, 7.37], [5.54, 7.85, 8.28], [7.28, 9.83, 9.4], [5.04, 5.94, 11.29], [7.75, 7.93, 12.3], [5.06, 9.92, 13.33], [7.29, 5.95, 15.15], [5.52, 7.93, 16.17], [7.29, 9.92, 17.2], [5.06, 5.95, 19.01], [7.75, 7.93, 20.04], [5.06, 9.92, 21.07], [7.29, 5.95, 22.88], [5.52, 7.93, 23.91], [7.27, 9.93, 24.93], [5.07, 6.01, 26.71], [7.77, 7.96, 27.84], [5.07, 9.97, 28.75], [7.22, 11.79, 7.37], [5.54, 13.8, 8.28], [7.28, 15.78, 9.4], [5.04, 11.89, 11.29], [7.75, 13.88, 12.3], [5.06, 15.87, 13.33], [7.29, 11.9, 15.15], [5.52, 13.88, 16.17], [7.29, 15.87, 17.2], [5.06, 11.9, 19.01], [7.75, 13.88, 20.04], [5.06, 15.87, 21.07], [7.29, 11.9, 22.88], [5.52, 13.88, 23.91], [7.26, 15.88, 24.93], [5.02, 11.98, 26.8], [7.71, 13.97, 27.95], [4.89, 15.93, 28.81], [5.32, 1.51, 48.54], [2.64, 0.62, 48.64], [2.65, 0.62, 45.85], [3.54, 15.79, 45.82], [8.9, 17.58, 43.07], [2.64, 0.62, 43.07], [2.64, 0.62, 40.31], [1.75, 3.29, 40.31], [8.9, 17.58, 37.54], [2.64, 0.62, 37.54], [2.65, 0.62, 34.74], [8.91, 17.58, 34.77], [8.91, 17.58, 32.01], [2.65, 0.61, 31.93], [7.11, 5.08, 48.54], [4.43, 4.19, 48.64], [4.44, 4.2, 45.85], [5.32, 1.51, 45.82], [1.75, 3.29, 43.07], [4.43, 4.19, 43.07], [4.43, 4.19, 40.31], [3.54, 6.87, 40.31], [1.75, 3.29, 37.54], [4.43, 4.19, 37.54], [4.44, 4.19, 34.82], [1.75, 3.29, 34.79], [1.78, 3.29, 32.06], [4.44, 4.16, 32.13], [1.75, 3.3, 48.54], [8.0, 2.4, 48.64], [8.01, 2.41, 45.85], [8.9, 17.58, 45.82], [5.32, 1.51, 43.07], [8.0, 2.4, 43.07], [8.0, 2.4, 40.31], [7.11, 5.08, 40.31], [5.32, 1.51, 37.54], [8.0, 2.4, 37.54], [8.01, 2.4, 34.75], [5.33, 1.5, 34.79], [5.34, 1.49, 32.06], [8.02, 2.41, 31.96], [5.32, 10.44, 48.54], [2.64, 9.54, 48.64], [2.65, 9.55, 45.85], [3.54, 6.87, 45.82], [8.9, 8.65, 43.07], [2.64, 9.54, 43.07], [2.64, 9.54, 40.31], [1.75, 12.22, 40.31], [8.9, 8.65, 37.54], [2.64, 9.54, 37.54], [2.63, 9.54, 34.76], [8.88, 8.65, 34.78], [8.85, 8.67, 32.05], [2.61, 9.54, 31.99], [8.9, 8.65, 48.54], [6.22, 7.76, 48.64], [6.23, 7.77, 45.85], [7.11, 5.08, 45.82], [3.54, 6.87, 43.07], [6.22, 7.76, 43.07], [6.22, 7.76, 40.31], [5.32, 10.44, 40.31], [3.54, 6.87, 37.54], [6.22, 7.76, 37.54], [6.2, 7.76, 34.73], [3.54, 6.87, 34.77], [3.53, 6.87, 32.0], [6.19, 7.76, 31.9], [3.54, 6.87, 48.54], [0.86, 5.97, 48.64], [0.87, 5.98, 45.85], [1.75, 3.3, 45.82], [7.11, 5.08, 43.07], [0.86, 5.97, 43.07], [0.86, 5.97, 40.31], [8.9, 8.65, 40.31], [7.11, 5.08, 37.54], [0.86, 5.97, 37.54], [0.87, 5.98, 34.75], [7.12, 5.09, 34.77], [7.14, 5.1, 32.01], [0.88, 6.01, 31.96], [7.11, 14.01, 48.54], [4.43, 13.11, 48.64], [4.44, 13.12, 45.85], [5.32, 10.44, 45.82], [1.75, 12.22, 43.07], [4.43, 13.11, 43.07], [4.43, 13.11, 40.31], [3.54, 15.79, 40.31], [1.75, 12.22, 37.54], [4.43, 13.11, 37.54], [4.43, 13.12, 34.74], [1.76, 12.22, 34.78], [1.75, 12.2, 32.03], [4.43, 13.15, 31.92], [1.75, 12.22, 48.54], [8.0, 11.33, 48.64], [8.01, 11.34, 45.85], [8.9, 8.65, 45.82], [5.32, 10.44, 43.07], [8.0, 11.33, 43.07], [8.0, 11.33, 40.31], [7.11, 14.01, 40.31], [5.32, 10.44, 37.54], [8.0, 11.33, 37.54], [8.0, 11.33, 34.77], [5.31, 10.44, 34.78], [5.29, 10.47, 32.06], [7.96, 11.34, 32.02], [8.9, 17.58, 48.54], [6.22, 16.68, 48.64], [6.23, 16.69, 45.85], [7.11, 14.01, 45.82], [3.54, 15.79, 43.07], [6.22, 16.68, 43.07], [6.22, 16.68, 40.31], [5.32, 1.51, 40.31], [3.54, 15.79, 37.54], [6.22, 16.68, 37.54], [6.23, 16.68, 34.78], [3.54, 15.79, 34.78], [3.54, 15.81, 32.04], [6.27, 16.7, 32.02], [3.54, 15.79, 48.54], [0.86, 14.9, 48.64], [0.87, 14.91, 45.85], [1.75, 12.22, 45.82], [7.11, 14.01, 43.07], [0.86, 14.9, 43.07], [0.86, 14.9, 40.31], [8.9, 17.58, 40.31], [7.11, 14.01, 37.54], [0.86, 14.9, 37.54], [0.86, 14.89, 34.77], [7.1, 14.01, 34.78], [7.11, 13.99, 32.02], [0.87, 14.84, 32.01]], "largest_force_eV_per_A": 0.03}, "run_times": ["structure search with the learned potential PET-MAD and D3 (248 atoms): 298 s on 16 vCPUs (AMD EPYC).", "r²SCAN+rVV10 potentials and edges of a bulk crystal in our DFT code, 2 runs (2 to 3 atoms): 4 s each on 16 vCPUs (AMD EPYC).", "HSE06 band edges of a bulk crystal in our DFT code, 2 runs (2 to 3 atoms): 5 to 7 s each on 16 vCPUs (AMD EPYC, Intel Xeon).", "r²SCAN+rVV10 relaxation of a slab in our DFT code, 3 runs (108 to 248 atoms): 64 to 920 s each on 16 vCPUs (AMD EPYC, Intel Xeon).", "r²SCAN+rVV10 single point of a slab in our DFT code (248 atoms): 307 s on 60 vCPUs (AMD EPYC).", "r²SCAN+rVV10 single point of a slab in our DFT code, 2 runs (108 to 140 atoms): 87 to 161 s each on 16 vCPUs (AMD EPYC)."]}